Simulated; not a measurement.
{"material": "Pm-3m NiAl(110) on Pnma LaInO₃(100)", "family": "metals on semiconductors and insulators", "design": {"substrate": "LaInO3", "film": "NiAl", "fit": 1}, "method": "One abrupt interface between two stoichiometric slabs in vacuum, at 0 K, with the film strained to the substrate. Indices are on the axes of each space group's standard setting. Each crystal was relaxed beforehand in r²SCAN+rVV10 in VASP. The learned potential PET-MAD ranked its faces and endings, and with D3 chose the arrangement, and but for magnetic metals and some other magnets set the film's thinning and inner displacements and each slab's far face, which DFT holds as they are. r²SCAN+rVV10 in our DFT code (PAW, 480 eV, dipole correction) relaxed up to 6 Å on each side of the interface, and the same atoms of each slab alone, for up to three pairs of endings. The values are those of the pair with the highest work of separation less the cost of its two cuts, which is the potential's less what the bare slabs gain in DFT. Band edges are those of the unstrained bulk crystals in HSE06, plus any spin–orbit shift from r²SCAN in VASP, lined up by the atoms' potentials in each slab's middle, and followed to the interface along any field there.", "check_against_measurements": {"summary": "The barriers were compared with published measurements on 249 pairs, whatever face was measured and with a pair's two barriers related by its measured gap, and were 0.45 eV off for electrons and 0.53 for holes (root mean square), with the largest misses on wide gaps. Their differences between two substrates under one metal beat predicting none, though for electrons only narrowly without the gaps of over 5 eV, but those between two metals on one substrate didn't: they were 0.44 eV off against 0.38, though 70% of those measured at 0.2 eV or more had the right sign. The works were compared with those of 62 pairs, mostly from liquid drops on ceramics or glass and then raised by 28% (the median by which the solid metals' calculated surface energies exceed their liquids' measured surface tensions), and were 0.76 J/m² too high on average, most of all on nitrides, SiC and diamond, and their differences were worse than predicting none (1.04 against 0.54 J/m²). The dipole is unchecked. Where two metals' barriers were calculated to differ by 0.65 eV or more, the measured difference was typically a third of that, so a ranking of metals is the calculation's, and may not hold in real contacts. The 25 electron barriers that were calculated at 0.6 eV or less, with 1.5 eV or more for holes, were 0.5 eV too low on average. About a fifth of the library was added after this comparison: most of its magnets, ordered alloys and semimetals, every crystal of over 24 atoms, and those with Pr, Nd or a noble gas. Eleven electron barriers with those metals, seven of them Cr's, were then 0.77 eV off, or 0.43 without Cr on BN, which was 2.2 eV too low. Three more were stopped unfinished.", "properties": {"electron barrier": {"bar": "missed, with an error in a change of substrate of 0.63 eV, against a bar of 0.40 and 1.31 for predicting no change", "least_change_taken_as_resolved": "0.65 eV"}, "hole barrier": {"bar": "missed, with an error in a change of substrate of 0.80 eV, against a bar of 0.40 and 1.71 for predicting no change", "least_change_taken_as_resolved": "0.8 eV"}}, "failed": {"a barrier's change between two metals on one substrate": "an error of 0.44 eV, against a bar of 0.40 and 0.38 for predicting no change", "work of separation": "an error in a change of 1.04 J/m², against a bar of 0.45 and 0.54 for predicting no change"}}, "known_limit": "Against measurements of liquid metals on crystals with a gap, this method's works of separation did worse than predicting no change. They are those of ideal, clean faces, and can be many times the measured ones, above all on diamond, SiC and nitrides.", "warnings": ["Nothing tests how far the two crystals would react in time, or whether this interface could be grown. Other faces, endings or oxygen contents can give very different values."], "caution": "Some of these results are doubtful; see the notes after them.", "substrate": {"formula": "LaInO3", "space_group": "Pnma", "lattice_lengths_A": [5.941, 8.227, 5.723], "face": "(100)", "cells_in_the_ending": 1, "outer_planes_before_relaxing": "O₂, LaO at 0.9 Å, In₂O at 1.3 Å, La at 1.5 Å", "on_the_relaxed_bare_face": "each element's outermost atom lies at a depth of 0.0 Å for O, 0.7 Å for La and 0.9 Å for In", "hse06_gap_eV": 4.35, "r2scan_rvv10_gap_without_spin_orbit_coupling_eV": 3.51, "spin_orbit_coupling_included": true, "bare_ionisation_energy_eV": 6.87, "bare_electron_affinity_eV": 2.52}, "film": {"formula": "NiAl", "space_group": "Pm-3m", "lattice_lengths_A": [2.857, 2.857, 2.857], "face": "(110)", "cells_in_the_ending": 1, "outer_planes_before_relaxing": "NiAl, NiAl at 2.0 Å", "on_the_relaxed_bare_face": "each element's outermost atom lies at a depth of 0.0 Å for Al and 0.2 Å for Ni", "note": "The lattice lengths are the unstrained crystal's, and the bare levels the strained film's.", "bare_work_function_eV": 4.89}, "fit": "4 cells of NiAl(110) on 1 of LaInO₃(100), with [001] along [001], in 47.1 Å² and 118 atoms; the film is strained by +1.8% and +0.2% in the plane and −0.1% along its normal", "values": {"electron_barrier_eV": 1.23, "hole_barrier_eV": 3.12, "work_of_separation_J_per_m2": 1.72, "shortest_distance_across_A": 1.91, "interface_dipole_eV": 1.14}, "standard_errors": {}, "definitions": {"electron_barrier_eV": "The substrate's conduction edge less the Fermi level.", "hole_barrier_eV": "The Fermi level less the substrate's valence edge.", "work_of_separation_J_per_m2": "The energy to part the interface into two relaxed slabs, with the film still strained.", "shortest_distance_across_A": "The shortest distance between an atom of the substrate and one of the film.", "interface_dipole_eV": "How far joining raises the film's levels against the substrate's, from where a common vacuum level puts them."}, "search": ["the learned potential PET-MAD, with D3's dispersion, relaxed 32 placings, and has a work of separation of 1.78 J/m² for this one", "LaInO₃ ends, before relaxing and in one cell of its face, in O₂, LaO at 0.9 Å, In₂O at 1.3 Å, La at 1.5 Å", "NiAl ends, before relaxing and in one cell of its face, in NiAl, NiAl at 2.0 Å"], "other_endings": [], "bonding": "shortest distance across 1.91 Å (Al–O, the film's atom first); contacts within 1.17 times their covalent radii and 0.7 Å of both atoms' shortest: Al–O 8.5 per nm² at 1.91–1.95 Å, Ni–O 4.2 per nm² at 2.00–2.05 Å, Ni–In 4.2 per nm² at 2.64–2.67 Å", "structure": {"cell_A": [[5.723, 0.0, 0.0], [0.0, 8.227, 0.0], [0.0, 0.0, 44.8]], "symbols": "O O La O In In O La O O O O La O In In O La O O O O La O In In O La O O O O La O In In O La O O O O La O In In O La O O O O La O In In O La O O O O La O In In O La O O Ni Al Ni Al Ni Al Ni Al Ni Al Ni Al Ni Al Ni Al Ni Al Ni Al Ni Al Ni Al Ni Al Ni Al Ni Al Ni Al Ni Al Ni Al Ni Al Ni Al Ni Al Ni Al Ni Al Ni Al", "substrate_atoms": 70, "positions_from_the_learned_potential_A": [[3.78, 3.97, 6.72], [3.78, 0.14, 6.72], [3.01, 6.17, 7.38], [0.65, 2.06, 7.31], [5.64, 0.11, 7.66], [5.64, 4.0, 7.66], [5.31, 6.17, 7.75], [2.93, 2.06, 7.79], [1.69, 4.6, 8.73], [1.69, 7.74, 8.73], [4.66, 3.68, 9.51], [4.66, 0.43, 9.51], [0.12, 6.17, 10.21], [2.22, 2.06, 10.25], [2.84, 0.02, 10.55], [2.84, 4.09, 10.55], [3.46, 6.17, 10.72], [5.64, 2.06, 10.92], [1.12, 4.61, 11.75], [1.12, 7.73, 11.75], [3.98, 3.62, 12.36], [3.98, 0.5, 12.36], [2.77, 6.17, 13.22], [0.65, 2.06, 13.27], [0.0, 0.0, 13.54], [0.0, 4.11, 13.54], [5.07, 6.17, 13.81], [2.95, 2.06, 13.86], [1.74, 4.61, 14.72], [1.74, 7.73, 14.72], [4.6, 3.62, 15.33], [4.6, 0.5, 15.33], [0.09, 6.17, 16.19], [2.21, 2.06, 16.24], [2.86, 0.0, 16.51], [2.86, 4.11, 16.51], [3.52, 6.17, 16.78], [5.63, 2.06, 16.83], [1.12, 4.61, 17.69], [1.12, 7.73, 17.69], [3.98, 3.62, 18.3], [3.98, 0.5, 18.3], [2.77, 6.17, 19.16], [0.65, 2.06, 19.21], [0.0, 0.0, 19.48], [0.0, 4.11, 19.48], [5.07, 6.17, 19.75], [2.95, 2.06, 19.8], [1.74, 4.61, 20.66], [1.74, 7.73, 20.66], [4.58, 3.6, 21.21], [4.62, 0.53, 21.2], [0.09, 6.24, 22.36], [2.32, 2.03, 22.34], [2.94, 8.18, 22.35], [2.88, 4.11, 22.36], [3.48, 6.14, 22.57], [5.67, 2.12, 22.7], [1.25, 4.58, 23.69], [1.48, 7.8, 23.9], [4.05, 3.67, 24.16], [4.3, 0.48, 23.97], [2.87, 5.98, 24.97], [0.6, 2.14, 24.98], [0.0, 8.23, 25.51], [5.69, 4.23, 25.5], [5.13, 6.22, 24.82], [2.83, 1.85, 25.13], [2.81, 3.67, 26.8], [2.87, 7.74, 26.75], [2.85, 7.05, 37.96], [4.28, 0.88, 38.08], [2.85, 0.87, 35.98], [4.28, 7.04, 36.04], [2.85, 7.04, 34.02], [4.28, 0.87, 34.01], [2.85, 0.86, 32.0], [4.28, 7.04, 32.01], [2.84, 7.02, 29.99], [4.3, 0.87, 30.02], [2.86, 0.99, 28.16], [4.25, 7.12, 27.94], [2.85, 2.93, 37.96], [4.28, 4.99, 38.08], [2.85, 4.99, 35.98], [4.28, 2.93, 36.04], [2.85, 2.93, 34.02], [4.28, 4.99, 34.01], [2.85, 4.98, 32.0], [4.28, 2.92, 32.01], [2.85, 2.9, 30.0], [4.3, 4.98, 30.02], [2.84, 5.12, 28.17], [4.25, 3.03, 27.94], [5.71, 7.05, 37.96], [1.42, 0.88, 38.08], [5.71, 0.87, 35.98], [1.42, 7.04, 36.04], [5.71, 7.04, 34.02], [1.42, 0.87, 34.01], [5.71, 0.87, 32.01], [1.41, 7.04, 32.01], [5.71, 7.04, 29.97], [1.4, 0.86, 30.0], [5.69, 0.92, 28.01], [1.44, 7.14, 27.91], [5.71, 2.93, 37.96], [1.42, 4.99, 38.08], [5.71, 4.99, 35.98], [1.42, 2.93, 36.04], [5.71, 2.93, 34.02], [1.42, 4.99, 34.01], [5.71, 4.98, 32.01], [1.41, 2.92, 32.01], [5.71, 2.93, 29.97], [1.4, 4.98, 30.03], [5.72, 5.04, 28.02], [1.43, 3.02, 27.95]], "relaxed_positions_A": [[3.78, 3.97, 6.72], [3.78, 0.14, 6.72], [3.01, 6.17, 7.38], [0.65, 2.06, 7.31], [5.64, 0.11, 7.66], [5.64, 4.0, 7.66], [5.31, 6.17, 7.75], [2.93, 2.06, 7.79], [1.69, 4.6, 8.73], [1.69, 7.74, 8.73], [4.66, 3.68, 9.51], [4.66, 0.43, 9.51], [0.12, 6.17, 10.21], [2.22, 2.06, 10.25], [2.84, 0.02, 10.55], [2.84, 4.09, 10.55], [3.46, 6.17, 10.72], [5.64, 2.06, 10.92], [1.12, 4.61, 11.75], [1.12, 7.73, 11.75], [3.98, 3.62, 12.36], [3.98, 0.5, 12.36], [2.77, 6.17, 13.22], [0.65, 2.06, 13.27], [0.0, 0.0, 13.54], [0.0, 4.11, 13.54], [5.07, 6.17, 13.81], [2.95, 2.06, 13.86], [1.74, 4.61, 14.72], [1.74, 7.73, 14.72], [4.6, 3.62, 15.33], [4.6, 0.5, 15.33], [0.09, 6.17, 16.19], [2.21, 2.06, 16.24], [2.86, 0.0, 16.51], [2.86, 4.11, 16.51], [3.52, 6.17, 16.78], [5.63, 2.06, 16.83], [1.12, 4.61, 17.69], [1.12, 7.73, 17.69], [3.98, 3.62, 18.3], [3.98, 0.5, 18.3], [2.77, 6.17, 19.16], [0.65, 2.06, 19.21], [0.0, 0.0, 19.48], [0.0, 4.11, 19.48], [5.07, 6.17, 19.75], [2.95, 2.06, 19.8], [1.74, 4.61, 20.66], [1.74, 7.73, 20.66], [4.59, 3.61, 21.22], [4.62, 0.53, 21.21], [0.09, 6.24, 22.34], [2.31, 2.03, 22.31], [2.94, 8.18, 22.35], [2.89, 4.11, 22.36], [3.48, 6.15, 22.56], [5.67, 2.12, 22.7], [1.25, 4.58, 23.68], [1.48, 7.8, 23.9], [4.05, 3.66, 24.17], [4.29, 0.48, 23.97], [2.89, 5.98, 24.96], [0.6, 2.15, 24.98], [-0.0, 8.23, 25.51], [5.7, 4.23, 25.52], [5.13, 6.23, 24.83], [2.82, 1.83, 25.14], [2.81, 3.62, 26.84], [2.86, 7.7, 26.76], [2.84, 7.06, 38.02], [4.27, 0.89, 38.14], [2.84, 0.88, 36.05], [4.27, 7.06, 36.1], [2.84, 7.05, 34.08], [4.27, 0.88, 34.07], [2.84, 0.89, 32.05], [4.28, 7.06, 32.05], [2.84, 7.0, 30.01], [4.3, 0.86, 30.06], [2.85, 0.95, 28.19], [4.25, 7.1, 27.96], [2.84, 2.94, 38.02], [4.27, 5.0, 38.14], [2.84, 5.0, 36.05], [4.27, 2.94, 36.1], [2.84, 2.94, 34.08], [4.27, 5.0, 34.07], [2.84, 5.0, 32.05], [4.28, 2.94, 32.05], [2.84, 2.88, 30.03], [4.3, 4.97, 30.06], [2.84, 5.08, 28.19], [4.25, 3.0, 27.99], [5.7, 7.06, 38.02], [1.41, 0.89, 38.14], [5.7, 0.88, 36.05], [1.41, 7.06, 36.1], [5.71, 7.05, 34.08], [1.41, 0.88, 34.07], [5.71, 0.89, 32.07], [1.41, 7.06, 32.05], [5.71, 7.04, 29.98], [1.39, 0.86, 30.05], [5.68, 0.89, 28.03], [1.43, 7.11, 27.95], [5.7, 2.94, 38.02], [1.41, 5.0, 38.14], [5.7, 5.0, 36.05], [1.41, 2.94, 36.1], [5.71, 2.94, 34.08], [1.41, 5.0, 34.07], [5.7, 5.01, 32.07], [1.41, 2.94, 32.05], [5.71, 2.93, 29.99], [1.39, 4.97, 30.06], [5.72, 5.02, 28.04], [1.42, 2.99, 27.98]], "largest_force_eV_per_A": 0.017}, "notes_on_the_results": {"warnings": ["The joined cell has rearranged, moving an atom of O in LaInO₃ by 1.5 Å, and another search could end elsewhere.", "The crystals have begun to react or mix, and the values include that. These atoms have lost at least half of their shortest bonds to their own crystal, and are bonded to the other: 2 O of LaInO₃ (from In to Al)."]}, "run_times": ["structure search with the learned potential PET-MAD and D3 (118 atoms): 202 s on 16 vCPUs (AMD EPYC).", "r²SCAN+rVV10 potentials and edges of a bulk crystal in our DFT code (20 atoms): 13 s on 16 vCPUs (AMD EPYC).", "HSE06 band edges of a bulk crystal in our DFT code (20 atoms): 16 s on 60 vCPUs (AMD EPYC).", "r²SCAN+rVV10 relaxation of a slab in our DFT code, 3 runs (48 to 118 atoms): 62 to 281 s each on 16 vCPUs (AMD EPYC).", "r²SCAN+rVV10 single point of a slab in our DFT code, 3 runs (48 to 118 atoms): 50 to 230 s each on 16 vCPUs (AMD EPYC)."]}